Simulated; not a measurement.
{"property": "nucleation of a metal on a surface: a small cluster, flat against heaped", "metal": "Sn", "atoms": 4, "substrate": "bare Si(100), with buckled dimers (p(2×2))", "series": ["Sn clusters on bare Si(100), with buckled dimers (p(2×2)), by the number of atoms", "Clusters of 4 atoms on bare Si(100), with buckled dimers (p(2×2)), by the metal", "Clusters of 4 Sn atoms, by the substrate"], "slab": "The slab was cut from the bulk crystal, with 7 atomic layers and an H-capped back. The lowest 2 layers and their H are held. Its cell has 72 atoms. The p(2×2) buckling stands in for the real face's closely related c(4×2).", "method": "Plane-wave PAW DFT, with a dipole correction, a 2×2 k-mesh shifted off Γ and 0.03 eV of Gaussian smearing, from which the energies are extrapolated to none. r²SCAN+rVV10 (cutoff 510 eV) chose the structures. PBEsol (510 eV) and rev-vdW-DF2 (510 eV) relaxed those again wherever they give a value, with no wider search. All are on r²SCAN+rVV10's lattice. HSE06+D3(BJ) (510 eV) gives single points on r²SCAN+rVV10's structures. In the DFT code each final energy had a search for lower electronic states with collinear spins, which doesn't try every magnetic order. There is no spin–orbit, zero-point or thermal term, and no vibrations were calculated. The free atom is in each method's lowest state, which needn't be the real atom's.", "search": "The learned potentials PET-MAD-S v1.6.0 and PET-OMat-S v1.0.0 (with D3) and a third one relaxed 450 random, grown and altered starts, and any that split or came within 4.3 Å of its periodic image was dropped. r²SCAN+rVV10 at 450 eV on a 1×1 k-mesh shifted off Γ began to relax 19 of their low structures, and went on with 6, of which 3 had the full settings. A potential also chose some of the relaxations' steps, but every structure here ends on DFT's own forces (at most 0.06 eV/Å, or 0.08 in the other relaxed methods). In rev-vdW-DF2 the lone adatom is a lower one, at another site or spin than the one that is printed, from a separate search for its diffusion in the same cell. The clusters had no such search, so that is left out of the agreement on the binding's sign.", "definitions": "A cluster is heaped if an atom sits on top of others, or stands over 1.2 Å above one and clearly further from the slab, so an upright one counts. Any other is called flat, and can be tilted, puckered or even three-dimensional. Either may be a saddle. One under which a bond of the slab has parted counts apart, as reacted. Reactions, alloying and defects weren't searched for. But for their difference, the energies are of the lower of flat and heaped, and a positive binding is a gain.", "known_errors": "This method missed our own marks against measurements. In r²SCAN+rVV10, dimers' binding on metals had a median error of 47% (0.09 eV; always guessing the measured median gives 34%), too strong in 6 of 14, with the right sign in 10 of 11 changes over 0.1 eV. Lone atoms' binding, nearly all on metals, had a median error of 26% (0.53 eV; always guessing the measured median gives 15%), too strong in 21 of 26, with the right sign in 48 of 62 changes over 0.1 eV. Whether the flat cluster of six is the lower gave the observed wetting in 50 of 59 pairs, and wrongly said 'wets' in 9 and 'does not wet' in 0, while guessing that metals alone are wetted gets 50. No nitride, silica or passivated face was among these. A search of twice the effort from another seed, on 25 random pairs of this sort, ended over 0.1 eV lower for 8 of 129 structures and as much higher for 1 (by at most 1.2 eV, or 11% of that one's binding against free atoms). It found 6 forms that the first hadn't, and missed 3. With a denser mesh (and a metal one layer thicker) or a wider sheet, the binding per atom of 12 clusters of four against free atoms moved by at most 0.09 eV (2%). Heaped less flat moved by at most 0.11 eV (10% of its mean size), but for one case whose new search missed the lowest heap, by 2.0 eV.", "doubts": ["Some of these results are doubtful; see the notes after them."], "note": "Its flat form's atoms differ in height by 0.9 Å, so that form isn't a level layer.", "energies_eV": {"heaped less flat, for the whole cluster (positive if flat is lower)": {"r²SCAN+rVV10": 1.09, "PBEsol": 0.93, "HSE06+D3(BJ)": 1.29}, "binding per atom, against lone adatoms": {"r²SCAN+rVV10": 0.29, "PBEsol": 0.27, "rev-vdW-DF2": 0.27, "HSE06+D3(BJ)": 0.35}, "binding of the last atom, against a lone adatom": {"r²SCAN+rVV10": 0.09, "PBEsol": 0.09, "rev-vdW-DF2": 0.14}, "binding per atom, against free atoms": {"r²SCAN+rVV10": 3.77, "PBEsol": 3.81, "rev-vdW-DF2": 3.59, "HSE06+D3(BJ)": 3.82}, "binding against two clusters, of 2 and 2 atoms": {"r²SCAN+rVV10": 0.0, "PBEsol": 0.18, "rev-vdW-DF2": 0.23, "HSE06+D3(BJ)": 0.35}}, "agreement_on_the_sign": {"heaped less flat, for the whole cluster (positive if flat is lower)": "all 3 methods agree", "binding per atom, against lone adatoms": "all 3 methods agree"}, "changes_of_form": ["In rev-vdW-DF2 the heaped cluster became flat."], "structures_in_r²SCAN+rVV10": {"surface_cell_ang": [[10.87, 0.0], [0.0, 10.87]], "flat": {"shape": "three-dimensional", "raised_atoms": 0, "distances_between_neighbours_ang": [3.02, 3.04, 3.05], "each_atom's_nearest_in_the_slab_ang": ["Si 2.71, Si 2.78", "Si 2.64, Si 2.86, Si 2.95", "Si 2.64, Si 2.91, Si 2.91", "Si 2.79, Si 2.81"], "heights_over_the_clean_slab's_highest_atom_but_H_ang": [2.05, 1.18, 1.18, 1.77], "largest_move_of_a_slab_atom_but_H_ang": 0.72, "bader_charge_e": 0.96, "atoms'_Hirshfeld_moments_muB": [0.0, 0.0, 0.0, 0.0], "moment_of_the_cell_muB": -2.0, "highest_filled_and_lowest_empty_level_on_the_mesh_from_the_vacuum_eV": [-4.58, -3.98], "binding_within_the_cluster_lifted_off_and_frozen_eV": 6.47, "binding_of_that_frozen_cluster_to_the_slab_eV": 8.62, "distance_to_its_periodic_image_ang": 6.1, "atoms_from_its_middle_ang": ["Sn 1.98 -1.30 0.50", "Sn 1.90 1.61 -0.36", "Sn -0.91 -1.24 -0.37", "Sn -2.97 0.93 0.23"], "nearest_slab_atoms_ang": ["Si -1.36 -3.41 -1.80", "Si 4.16 1.91 -1.71", "Si 2.97 -2.35 -1.79", "Si 1.34 -0.68 -2.12", "Si -2.41 2.81 -1.75", "Si -4.89 0.31 -1.73", "Si 2.33 1.21 -3.16", "Si -0.56 -1.66 -3.22"]}, "heaped": {"shape": "planar", "raised_atoms": 1, "distances_between_neighbours_ang": [2.89, 2.9, 3.01, 3.3], "each_atom's_nearest_in_the_slab_ang": ["Si 2.68, Si 2.71, Si 2.86", "Si 2.74, Si 2.74", "Si 2.70, Si 2.70", "Si 4.67"], "heights_over_the_clean_slab's_highest_atom_but_H_ang": [1.16, 1.47, 1.76, 3.98], "largest_move_of_a_slab_atom_but_H_ang": 0.56, "atoms'_Hirshfeld_moments_muB": [0.0, 0.0, 0.1, 0.7], "moment_of_the_cell_muB": 0.0, "highest_filled_and_lowest_empty_level_on_the_mesh_from_the_vacuum_eV": [-4.49, -4.21], "binding_within_the_cluster_lifted_off_and_frozen_eV": 6.99, "binding_of_that_frozen_cluster_to_the_slab_eV": 7.01, "distance_to_its_periodic_image_ang": 7.8, "atoms_from_its_middle_ang": ["Sn 2.39 -2.45 -0.94", "Sn 0.34 -0.27 -0.62", "Sn -2.00 2.04 -0.33", "Sn -0.73 0.68 1.89"], "nearest_slab_atoms_ang": ["Si 4.58 -1.93 -2.40", "Si -0.86 3.37 -2.38", "Si -3.37 0.88 -2.35", "Si 2.06 -4.68 -2.45", "Si 0.87 1.67 -2.48", "Si -1.65 -0.83 -2.43", "Si 2.80 -2.79 -3.75", "Si -0.10 0.11 -3.91"]}}, "states_in_HSE06+D3(BJ)": {"flat": {"moment_of_the_cell_muB": -2.0, "highest_filled_and_lowest_empty_level_on_the_mesh_from_the_vacuum_eV": [-4.68, -3.8]}, "heaped": {"moment_of_the_cell_muB": 0.0, "highest_filled_and_lowest_empty_level_on_the_mesh_from_the_vacuum_eV": [-4.56, -4.06]}, "clean slab": {"band_edges_from_the_vacuum_on_a_2x2_mesh_through_Gamma_eV": [-5.52, -4.79]}, "D3's_part_of_heaped_less_flat_which_can_jump_with_coordination_eV": 0.31}, "lone_adatom": {"binding_against_the_free_atom_eV": {"r²SCAN+rVV10": 3.48, "PBEsol": 3.55, "rev-vdW-DF2": 3.31, "HSE06+D3(BJ)": 3.47}, "in_r²SCAN+rVV10": {"each_atom's_nearest_in_the_slab_ang": ["Si 2.67, Si 2.67, Si 2.79"], "heights_over_the_clean_slab's_highest_atom_but_H_ang": [0.97], "largest_move_of_a_slab_atom_but_H_ang": 0.56, "bader_charge_e": 0.41, "atoms'_Hirshfeld_moments_muB": [0.0], "moment_of_the_cell_muB": 0.0, "highest_filled_and_lowest_empty_level_on_the_mesh_from_the_vacuum_eV": [-4.91, -4.32]}}, "free_atom's_unpaired_electrons": {"r²SCAN+rVV10": 2.0, "PBEsol": 2.0, "rev-vdW-DF2": 2.0, "HSE06+D3(BJ)": 2.0}, "clean_slab_in_r²SCAN+rVV10": {"band_edges_from_the_vacuum_on_a_2x2_mesh_through_Gamma_eV": [-5.36, -4.98]}, "other_runs": "Those of the lone adatom, the clean slab and the other references are in this pair's record of two atoms, and each smaller cluster's in its own.", "notes_on_the_results": {"doubts": ["Under the lone adatom, a slab atom over 4.5 Å away moved by 0.5 Å, so its energy may include a change of the surface itself.", "The program questioned the state or energy of the lone adatom in HSE06+D3(BJ) (dispersion_reference_change), the free atom in PBEsol (fractionally_occupied_shell), the free atom in rev-vdW-DF2 (fractionally_occupied_shell) and the clean slab in HSE06+D3(BJ) (dispersion_reference_change)."]}, "run_times": ["relaxations with a learned potential, and not DFT, 5 runs (76 atoms): 1 to 14 s each on one shared H100.", "search for a cluster's structures on the learned potential PET-MAD-S v1.6.0 (76 atoms): 359 s on 8 vCPUs (Intel Xeon).", "search for a cluster's structures on the learned potential PET-OMat-S v1.0.0 (76 atoms): 366 s on 8 vCPUs (AMD EPYC).", "r²SCAN+rVV10 points of a first look at a cluster, in the DFT code, 10 runs (76 atoms): 47 to 215 s each on 8 vCPUs (AMD EPYC, AMD EPYC 9755, Intel Xeon).", "r²SCAN+rVV10 points of a first look at a cluster (first steps chosen on PET-MAD-S v1.6.0, corrected to them), in the DFT code, 5 runs (76 atoms): 89 to 324 s each on 8 vCPUs (AMD EPYC, AMD EPYC 9755, Intel Xeon).", "r²SCAN+rVV10 points of a first look at a cluster (first steps chosen on PET-OMat-S v1.0.0, corrected to them), in the DFT code, 4 runs (76 atoms): 62 to 221 s each on 8 vCPUs (AMD EPYC, Intel Xeon).", "r²SCAN+rVV10 points that relax a cluster (first steps chosen on PET-MAD-S v1.6.0, corrected to them), in the DFT code, 2 runs (76 atoms): 109 to 175 s each on 8 vCPUs (AMD EPYC 9755).", "r²SCAN+rVV10 points that relax a cluster (first steps chosen on PET-OMat-S v1.0.0, corrected to them), in the DFT code (76 atoms): 147 s on 8 vCPUs (AMD EPYC 9755).", "r²SCAN+rVV10 points that relax a cluster, with the search for lower states, in the DFT code (76 atoms): 323 s on 16 vCPUs (Intel Xeon).", "r²SCAN+rVV10 points that relax a cluster, with the search for lower states (first steps chosen on PET-MAD-S v1.6.0, corrected to them), in the DFT code, 2 runs (76 atoms): 175 to 379 s each on 16 vCPUs (Intel Xeon).", "PBEsol points that relax a cluster, with the search for lower states, in the DFT code (76 atoms): 169 s on 16 vCPUs (Intel Xeon).", "rev-vdW-DF2 points that relax a cluster, with the search for lower states, in the DFT code (76 atoms): 232 s on 16 vCPUs (AMD EPYC 9755).", "HSE06+D3(BJ) single point of a cluster on its slab, with the search for lower states, in the DFT code, 2 runs (76 atoms): 35 to 37 s each on one H100.", "r²SCAN+rVV10 single points of a cluster lifted off its slab, with the search for lower states, in the DFT code, 2 runs (4 atoms): 106 to 173 s each on 8 vCPUs (AMD EPYC 9755).", "PBEsol points that relax a cluster, with the search for lower states (first steps chosen on PET-MAD-S v1.6.0, corrected to them), in the DFT code (76 atoms): 178 s on 16 vCPUs (Intel Xeon).", "rev-vdW-DF2 points that relax a cluster, with the search for lower states (first steps chosen on PET-MAD-S v1.6.0, corrected to them), in the DFT code (76 atoms): 422 s on 16 vCPUs (AMD EPYC 9755)."]}